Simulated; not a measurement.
{"material": "P6₃/mmc PdTe(10-11) on R-3c TeO₃(12-32)", "family": "metals on semiconductors and insulators", "design": {"substrate": "TeO3", "film": "PdTe", "fit": 1}, "method": "One abrupt interface between two stoichiometric slabs in vacuum, at 0 K, with the film strained to the substrate. Indices are on the axes of each space group's standard setting. Each crystal was relaxed beforehand in r²SCAN+rVV10 in VASP. The learned potential PET-MAD ranked its faces and endings, and with D3 chose the arrangement, and but for magnetic metals and some other magnets set the film's thinning and inner displacements and each slab's far face, which DFT holds as they are. r²SCAN+rVV10 in our DFT code (PAW, 480 eV, dipole correction) relaxed up to 6 Å on each side of the interface, and the same atoms of each slab alone, for up to three pairs of endings. The values are those of the pair with the highest work of separation less the cost of its two cuts, which is the potential's less what the bare slabs gain in DFT. Band edges are those of the unstrained bulk crystals in HSE06, plus any spin–orbit shift from r²SCAN in VASP, lined up by the atoms' potentials in each slab's middle, and followed to the interface along any field there.", "check_against_measurements": {"summary": "The barriers were compared with published measurements on 249 pairs, whatever face was measured and with a pair's two barriers related by its measured gap, and were 0.45 eV off for electrons and 0.53 for holes (root mean square), with the largest misses on wide gaps. Their differences between two substrates under one metal beat predicting none, though for electrons only narrowly without the gaps of over 5 eV, but those between two metals on one substrate didn't: they were 0.44 eV off against 0.38, though 70% of those measured at 0.2 eV or more had the right sign. The works were compared with those of 62 pairs, mostly from liquid drops on ceramics or glass and then raised by 28% (the median by which the solid metals' calculated surface energies exceed their liquids' measured surface tensions), and were 0.76 J/m² too high on average, most of all on nitrides, SiC and diamond, and their differences were worse than predicting none (1.04 against 0.54 J/m²). The dipole is unchecked. Where two metals' barriers were calculated to differ by 0.65 eV or more, the measured difference was typically a third of that, so a ranking of metals is the calculation's, and may not hold in real contacts. The 25 electron barriers that were calculated at 0.6 eV or less, with 1.5 eV or more for holes, were 0.5 eV too low on average. About a fifth of the library was added after this comparison: most of its magnets, ordered alloys and semimetals, every crystal of over 24 atoms, and those with Pr, Nd or a noble gas. Eleven electron barriers with those metals, seven of them Cr's, were then 0.77 eV off, or 0.43 without Cr on BN, which was 2.2 eV too low. Three more were stopped unfinished.", "properties": {"electron barrier": {"bar": "missed, with an error in a change of substrate of 0.63 eV, against a bar of 0.40 and 1.31 for predicting no change", "least_change_taken_as_resolved": "0.65 eV"}, "hole barrier": {"bar": "missed, with an error in a change of substrate of 0.80 eV, against a bar of 0.40 and 1.71 for predicting no change", "least_change_taken_as_resolved": "0.8 eV"}}, "failed": {"a barrier's change between two metals on one substrate": "an error of 0.44 eV, against a bar of 0.40 and 0.38 for predicting no change", "work of separation": "an error in a change of 1.04 J/m², against a bar of 0.45 and 0.54 for predicting no change"}}, "warnings": ["Nothing tests how far the two crystals would react in time, or whether this interface could be grown. Other faces, endings or oxygen contents can give very different values."], "caution": "Some of these results are doubtful; see the notes after them.", "substrate": {"formula": "TeO3", "space_group": "R-3c", "lattice_lengths_A": [4.883, 4.883, 13.041], "face": "(12-32)", "cells_in_the_ending": 1, "outer_planes_before_relaxing": "O, O at 0.6 Å, Te₂O at 1.1 Å, O₂ at 1.5 Å (the cut goes through a plane of O₂, and leaves it partly filled, with O)", "on_the_relaxed_bare_face": "each element's outermost atom lies at a depth of 0.0 Å for O and 0.6 Å for Te", "hse06_gap_eV": 3.15, "r2scan_rvv10_gap_without_spin_orbit_coupling_eV": 2.13, "spin_orbit_coupling_included": true, "bare_ionisation_energy_eV": 8.79, "bare_electron_affinity_eV": 5.64}, "film": {"formula": "PdTe", "space_group": "P6_3/mmc", "lattice_lengths_A": [4.17, 4.17, 5.708], "face": "(10-11)", "cells_in_the_ending": 1, "outer_planes_before_relaxing": "Pd, PdTe at 1.4 Å, Te at 1.8 Å", "on_the_relaxed_bare_face": "each element's outermost atom lies at a depth of 0.0 Å for Te and 0.7 Å for Pd", "note": "The lattice lengths are the unstrained crystal's, and the bare levels the strained film's.", "bare_work_function_eV": 4.83}, "fit": "2 cells of PdTe(10-11) on 1 of TeO₃(12-32), with [2-1-1-3] along [2-201], in 57.8 Å² and 128 atoms; the film is strained by +4.2% and −1.5% in the plane and −1.9% along its normal", "values": {"electron_barrier_eV": -0.04, "hole_barrier_eV": 3.19, "work_of_separation_J_per_m2": 1.35, "shortest_distance_across_A": 1.94, "interface_dipole_eV": -0.77}, "standard_errors": {"electron_barrier_eV": 0.2, "hole_barrier_eV": 0.2, "interface_dipole_eV": 0.2}, "definitions": {"electron_barrier_eV": "The substrate's conduction edge less the Fermi level.", "hole_barrier_eV": "The Fermi level less the substrate's valence edge.", "work_of_separation_J_per_m2": "The energy to part the interface into two relaxed slabs, with the film still strained.", "shortest_distance_across_A": "The shortest distance between an atom of the substrate and one of the film.", "interface_dipole_eV": "How far joining raises the film's levels against the substrate's, from where a common vacuum level puts them.", "standard_errors": "Rough allowances for tied endings, a field in a slab, charge in r²SCAN's bands or a semimetal's gap on the k-mesh. They aren't statistical, and leave out the method's own error."}, "search": ["the learned potential PET-MAD, with D3's dispersion, relaxed 32 placings of 2 pairs of endings, and has a work of separation of 1.55 J/m² for this one", "TeO₃ ends, before relaxing and in one cell of its face, in O, O at 0.6 Å, Te₂O at 1.1 Å, O₂ at 1.5 Å (the cut goes through a plane of O₂, and leaves it partly filled, with O)", "PdTe ends, before relaxing and in one cell of its face, in Pd, PdTe at 1.4 Å, Te at 1.8 Å"], "other_endings": ["in the same DFT with PdTe ending in PdTe, Te at 0.5 Å, Pd at 1.8 Å, which ranks 0.39 J/m² behind: electron barrier 0.17 eV, hole barrier 2.97 eV, dipole −0.78 eV and work of separation 1.09 J/m², with a bare work function of 5.04 eV for PdTe and Te–O nearest across (its joined cell's furthest atom, of Te, moved 1.44 Å; less sure, for charge in r²SCAN's own bands, states deep in a bare slab's gap, a rearranged joined cell, a rearranged bare slab and the start of a reaction or of mixing)"], "bonding": "shortest distance across 1.94 Å (Te–O, the film's atom first); contacts within 1.17 times their covalent radii and 0.7 Å of both atoms' shortest: Te–O 5.2 per nm² at 1.94–2.19 Å, Pd–O 5.2 per nm² at 2.12–2.32 Å", "structure": {"cell_A": [[7.12, 0.0, 0.0], [2.928, 8.122, 0.0], [0.0, 0.0, 44.8]], "symbols": "O O O Te Te O O O O O O Te Te O O O O O O Te Te O O O O O O Te Te O O O O O O Te Te O O O O O O Te Te O O O O O O Te Te O O O O O O Te Te O O O O O O Te Te O O O O O O Te Te O O O O O O Te Te O O O O O O Te Te O O O Te Pd Te Pd Te Pd Te Pd Te Pd Te Pd Te Pd Te Pd Te Pd Te Pd Te Pd Te Pd Te Pd Te Pd Te Pd Te Pd", "substrate_atoms": 96, "positions_from_the_learned_potential_A": [[3.66, 5.2, 6.96], [8.13, 5.15, 7.85], [5.44, 1.13, 8.4], [6.19, 5.37, 8.54], [2.78, 5.39, 8.53], [4.26, 1.74, 8.76], [6.52, 7.26, 8.67], [4.45, 5.7, 9.46], [1.33, 0.48, 9.27], [9.2, 6.93, 9.41], [2.38, 3.97, 9.78], [6.64, 0.58, 10.07], [3.17, 0.47, 10.05], [6.9, 5.05, 10.3], [7.03, 2.45, 10.33], [4.91, 0.54, 10.91], [4.72, 3.45, 10.96], [2.54, 1.84, 11.26], [5.66, 7.29, 11.37], [2.93, 3.69, 11.63], [6.48, 3.73, 11.65], [0.21, 0.09, 11.79], [3.26, 5.56, 11.9], [8.27, 3.9, 12.31], [8.05, 6.63, 12.52], [5.86, 5.06, 12.87], [6.12, 2.36, 12.94], [6.27, 6.91, 13.19], [2.71, 6.91, 13.18], [3.5, 3.3, 13.42], [3.71, 0.63, 13.54], [4.5, 7.12, 13.85], [1.36, 1.78, 14.09], [6.33, 0.15, 14.41], [2.35, 5.6, 14.53], [6.7, 1.99, 14.75], [3.14, 1.99, 14.75], [6.85, 6.5, 14.97], [7.06, 3.83, 15.09], [4.92, 2.2, 15.4], [4.71, 4.98, 15.65], [2.56, 3.34, 15.96], [2.77, 0.68, 16.08], [2.93, 5.19, 16.3], [6.49, 5.19, 16.3], [7.27, 1.57, 16.52], [3.29, 7.03, 16.64], [8.27, 5.39, 16.96], [5.13, 0.05, 17.2], [5.91, 6.54, 17.51], [6.12, 3.87, 17.64], [3.35, 0.26, 17.85], [6.91, 0.26, 17.85], [3.5, 4.77, 18.07], [3.71, 2.1, 18.19], [1.57, 0.47, 18.51], [1.36, 3.25, 18.75], [6.33, 1.62, 19.07], [9.47, 7.07, 19.19], [6.7, 3.46, 19.41], [3.14, 3.46, 19.41], [6.85, 7.97, 19.63], [7.06, 5.3, 19.75], [4.92, 3.66, 20.06], [4.71, 6.45, 20.3], [2.56, 4.81, 20.62], [2.75, 2.15, 20.79], [2.93, 6.66, 20.96], [6.49, 6.66, 20.96], [7.29, 3.09, 21.22], [0.4, 0.39, 21.32], [8.27, 6.85, 21.67], [5.13, 1.52, 21.87], [5.9, 7.99, 22.22], [6.06, 5.3, 22.3], [3.36, 1.71, 22.56], [6.91, 1.75, 22.52], [3.52, 6.28, 22.78], [3.79, 3.57, 22.94], [1.57, 1.96, 23.27], [8.51, 4.64, 23.43], [6.38, 3.06, 23.86], [6.46, 0.45, 23.89], [6.72, 4.96, 24.06], [3.15, 4.95, 24.09], [3.92, 1.35, 24.41], [7.19, 6.78, 24.32], [4.93, 5.1, 24.87], [4.74, 7.81, 24.68], [2.56, 6.28, 25.39], [2.89, 3.76, 25.63], [0.11, 0.02, 25.58], [6.43, 8.04, 25.63], [7.19, 4.6, 25.92], [5.41, 0.32, 26.47], [2.65, 1.49, 26.91], [8.43, 6.45, 37.84], [2.19, 3.88, 37.4], [4.46, 5.36, 37.38], [6.86, 4.6, 36.13], [2.01, 3.85, 34.72], [4.49, 5.33, 34.64], [6.99, 6.81, 34.43], [9.29, 6.06, 33.12], [4.61, 5.25, 31.98], [6.87, 6.69, 31.59], [8.0, 4.16, 31.41], [3.37, 3.66, 30.26], [6.49, 6.79, 28.84], [8.17, 3.68, 28.79], [3.12, 5.58, 28.41], [5.37, 4.94, 27.24], [6.97, 2.39, 37.84], [3.66, 7.94, 37.4], [3.0, 1.3, 37.38], [5.39, 0.54, 36.13], [3.47, 7.91, 34.72], [3.03, 1.27, 34.64], [5.52, 2.75, 34.43], [7.83, 2.0, 33.12], [2.82, 1.18, 31.55], [5.54, 2.67, 31.65], [6.19, 0.08, 31.19], [4.26, 7.28, 30.18], [5.6, 2.75, 28.87], [5.89, 0.06, 28.59], [1.32, 2.9, 26.36], [2.72, 1.26, 28.97]], "relaxed_positions_A": [[3.66, 5.2, 6.96], [8.13, 5.15, 7.85], [5.44, 1.13, 8.4], [6.19, 5.37, 8.54], [2.78, 5.39, 8.53], [4.26, 1.74, 8.76], [6.52, 7.26, 8.67], [4.45, 5.7, 9.46], [1.33, 0.48, 9.27], [9.2, 6.93, 9.41], [2.38, 3.97, 9.78], [6.64, 0.58, 10.07], [3.17, 0.47, 10.05], [6.9, 5.05, 10.3], [7.03, 2.45, 10.33], [4.91, 0.54, 10.91], [4.72, 3.45, 10.96], [2.54, 1.84, 11.26], [5.66, 7.29, 11.37], [2.93, 3.69, 11.63], [6.48, 3.73, 11.65], [0.21, 0.09, 11.79], [3.26, 5.56, 11.9], [8.27, 3.9, 12.31], [8.05, 6.63, 12.52], [5.86, 5.06, 12.87], [6.12, 2.36, 12.94], [6.27, 6.91, 13.19], [2.71, 6.91, 13.18], [3.5, 3.3, 13.42], [3.71, 0.63, 13.54], [4.5, 7.12, 13.85], [1.36, 1.78, 14.09], [6.33, 0.15, 14.41], [2.35, 5.6, 14.53], [6.7, 1.99, 14.75], [3.14, 1.99, 14.75], [6.85, 6.5, 14.97], [7.06, 3.83, 15.09], [4.92, 2.2, 15.4], [4.71, 4.98, 15.65], [2.56, 3.34, 15.96], [2.77, 0.68, 16.08], [2.93, 5.19, 16.3], [6.49, 5.19, 16.3], [7.27, 1.57, 16.52], [3.29, 7.03, 16.64], [8.27, 5.39, 16.96], [5.13, 0.05, 17.2], [5.91, 6.54, 17.51], [6.12, 3.87, 17.64], [3.35, 0.26, 17.85], [6.91, 0.26, 17.85], [3.5, 4.77, 18.07], [3.71, 2.1, 18.19], [1.57, 0.47, 18.51], [1.36, 3.25, 18.75], [6.33, 1.62, 19.07], [9.47, 7.07, 19.19], [6.7, 3.46, 19.41], [3.14, 3.46, 19.41], [6.85, 7.97, 19.63], [7.06, 5.3, 19.75], [4.92, 3.66, 20.06], [4.71, 6.45, 20.3], [2.56, 4.81, 20.62], [2.78, 2.16, 20.77], [2.93, 6.66, 20.96], [6.49, 6.65, 20.96], [7.28, 3.06, 21.19], [0.37, 0.38, 21.31], [8.27, 6.86, 21.63], [5.13, 1.53, 21.87], [5.9, 8.01, 22.17], [6.09, 5.32, 22.28], [3.36, 1.72, 22.56], [6.91, 1.75, 22.52], [3.5, 6.26, 22.75], [3.76, 3.57, 22.9], [1.57, 1.97, 23.19], [8.5, 4.66, 23.4], [6.38, 3.09, 23.8], [6.49, 0.49, 23.89], [6.73, 4.98, 24.06], [3.14, 4.94, 24.08], [3.89, 1.34, 24.36], [7.15, 6.8, 24.28], [4.92, 5.11, 24.8], [4.72, 7.85, 24.65], [2.56, 6.28, 25.32], [2.88, 3.75, 25.57], [0.11, 0.01, 25.59], [6.42, 8.04, 25.63], [7.21, 4.61, 25.88], [5.39, 0.31, 26.36], [2.71, 1.52, 26.85], [8.35, 6.38, 37.83], [2.12, 3.81, 37.4], [4.39, 5.28, 37.38], [6.78, 4.52, 36.13], [1.93, 3.78, 34.72], [4.42, 5.26, 34.64], [6.91, 6.73, 34.42], [9.22, 5.99, 33.11], [4.55, 5.16, 32.0], [6.82, 6.6, 31.57], [7.98, 4.06, 31.41], [3.29, 3.58, 30.26], [6.48, 6.77, 28.86], [8.08, 3.6, 28.78], [3.11, 5.51, 28.41], [5.4, 4.91, 27.29], [6.89, 2.32, 37.83], [3.58, 7.87, 37.4], [2.92, 1.22, 37.38], [5.32, 0.46, 36.13], [3.4, 7.84, 34.72], [2.95, 1.2, 34.64], [5.45, 2.67, 34.42], [7.75, 1.93, 33.11], [2.75, 1.09, 31.53], [5.52, 2.65, 31.61], [6.14, 0.02, 31.22], [4.21, 7.18, 30.25], [5.5, 2.67, 28.81], [5.93, -0.03, 28.58], [1.33, 2.87, 26.34], [2.6, 1.18, 28.94]], "largest_force_eV_per_A": 0.044}, "notes_on_the_results": {"known_limit": "No atom of TeO₃ moved so far in the joined cell, so that slab may have rearranged differently there, or not at all. Against measurements of liquid metals on crystals with a gap, this method's works of separation did worse than predicting no change. They are those of ideal, clean faces, and can be many times the measured ones, above all on diamond, SiC and nitrides. Our DFT code often warns that a k-mesh, which is shifted off Γ, lacks the crystal's symmetry. For 107 bulk crystals with that warning, the HSE06 gaps were within 0.1 eV of VASP's. Its effect on the slabs is untested.", "warnings": ["Alone, the slab of TeO₃ has states deep in its gap, as a face that isn't fully reconstructed does. Its bare levels, the dipole and the work may therefore be far from a real surface's, and so may the line-up where the crystals hardly bond.", "The Fermi level has reached r²SCAN's own conduction band, whose carriers hold it back, so the barriers are less sure. The edges are read just behind the relaxed atoms.", "A negative barrier's size isn't reliable, since the edges were corrected after the charge had settled, and the k-mesh misses the band's extremum. It means that there is little or no barrier, and that the other is about the gap.", "The joined cell has rearranged, moving an atom of Te in PdTe by 2.5 Å, and another search could end elsewhere.", "The crystals have begun to react or mix, and the values include that. These atoms have lost at least half of their shortest bonds to their own crystal, and are bonded to the other: 1 Te of PdTe (from Pd to O).", "Alone, the slab of TeO₃ has rearranged, moving an atom of O by 2.7 Å, much as in the joined cell. Its bare levels are that slab's, and the work is measured against it.", "Alone, the slab of PdTe has rearranged, moving an atom of Pd by 2.3 Å. Its bare levels are that slab's, and the work is measured against it.", "In the joined cell, through much of the slab of PdTe, some distances between neighbours have changed by about 0.7 Å beyond any strain, so it may no longer have the structure that is named."]}, "run_times": ["structure search with the learned potential PET-MAD and D3 (128 atoms): 380 s on 16 vCPUs (Intel Xeon).", "r²SCAN+rVV10 potentials and edges of a bulk crystal in our DFT code (8 atoms): 7 s on 16 vCPUs (Intel Xeon).", "HSE06 band edges of a bulk crystal in our DFT code (8 atoms): 11 s on 16 vCPUs (AMD EPYC).", "r²SCAN+rVV10 relaxation of a slab in our DFT code, 5 runs (32 to 128 atoms): 85 to 629 s each on 16 vCPUs (Intel Xeon).", "r²SCAN+rVV10 single point of a slab in our DFT code, 5 runs (32 to 128 atoms): 52 to 488 s each on 16 vCPUs (AMD EPYC, Intel Xeon)."]}